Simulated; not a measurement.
{"property": "local vibrational modes of a defect", "host": "silicon", "formula": "Si", "defect": "As on a site of Si paired with N on a site of Si", "symbol": "As_Si–N_Si", "charge": "0", "space_group_of_the_host": "Fd-3m", "series": ["Local modes of N on a site of Si paired with another defect, in silicon", "Local modes of As_Si–N_Si in silicon, by charge", "Local modes of As_Si–N_Si(0) across hosts"], "method": "Every value is calculated by DFT, and not measured, in the plane-wave PAW program VASP 6.6.1, and is in the meta-GGA r²SCAN unless it's under another method's name. The cell has 216 sites, on the lattice of r²SCAN in our DFT code, with one mean-value k-point, a cutoff of 500 eV and the PAW files As_GW, N_GW_new and Si. Each run began with a rough one in PBEsol. The form and spin that it starts from were the lowest at this charge in HSE06, in a search of many sites, shapes and spins in our DFT code, on an earlier build, in which this charge is stable for some Fermi levels. That leaves out states whose carrier spreads into the host's bands. Such a search misses a lower form in about 4% of cases. r²SCAN relaxed that start, and moved the light atom (N#1) by ±0.02 Å along three axes. The other force constants began as the perfect supercell's in r²SCAN, with guessed springs for new bonds. Those that a local mode needs were then calculated, by further moves along it, until at least 95% of it lay along calculated moves. That analysis is by our own code. To compare methods, r²SCAN, the screened hybrid HSE06 and the GGAs PBEsol and RPBE were each set to relax the defect in a cell of 64 sites with one k-point, and to move it there along the highest of those modes, up to three (only the highest of a degenerate set), allowing for a small change in their shape. All keep that one lattice. Each method's own would change its values. There is no dispersion term, spin–orbit coupling, temperature or zero-point expansion of the lattice.", "lab_check": "For modes of heavier atoms, r²SCAN passed a check against 45 measured lines in semiconductors, with none in an oxide. It found no mode for one. Its harmonic values of the rest were 2.0% off on average and 9% at worst, and its changes between defects in one host were 8% off, with the right sign in 269 of the 270 that were over 3%. HSE06 was about 2% off, and PBEsol and RPBE 3 to 4% too low. Over both H and heavier atoms, 45 isotope shifts were 4.6% off. Most of the measured lines were read in abstracts, reviews and tables, and no mode in a gap of the host's bands was among them.", "known_error": "In four defects in silicon, a 2×2×2 k-mesh changed the local modes in this cell by at most 1.3%. But it changed the two of H beside Pt by 6% and 25%, and H beside Ag didn't converge on it, so a defect with a deep level and a soft bond can be much further off. Harder PAW files at 950 eV changed 115 defects' modes by 0.5% on average and 7% at most. Moving every atom changed three defects' by at most 0.2%. A mode near a band's edge can count as local in one cell and not in another, and one can be missed if it's weakly localised, above all in a gap, or if it lies mostly on a displaced neighbour. Under 1,000 cm⁻¹ HSE06's values, which come from its forces, are now and then rough. ", "definitions": "A local mode here lies outside the perfect crystal's phonon bands (over 1% above their top, or in a gap and 2.5% clear of them), and has at least 30% of its kinetic energy on the light atoms and their neighbours. The defect's other atoms may have modes of their own, which are given apart, and only where they were calculated and lie over 2% above the bands. The point group is that of the atoms within about 3 Å of the defect, to 0.05 Å. Modes that it makes degenerate are given as one, at their mean, since the cell's shape and its k-points can split them, and can lower the point group too. Wavenumbers are harmonic unless they're called anharmonic, and are for each element's commonest isotope. Whether a mode shows in infrared absorption or Raman scattering isn't calculated. A light atom's force constants and own wavenumbers are with every other atom held, along its three principal axes, and aren't lines of a spectrum. Its quartiles are those of the wavenumbers among which its kinetic energy along that axis is shared once all atoms move. Inside the host's bands these are rough, since they rest mostly on the perfect crystal's force constants, and are no sharp lines. A small v is a vacancy.", "structure_in_r²SCAN": {"shape": "One As lies on a 4-fold site of Si, with 3 Si at 2.38 Å. One N lies 0.76 Å from a 4-fold site of Si, with 3 Si at 1.83 Å. Those two atoms are 3.09 Å apart.", "point_group": "C3v", "atoms_Å": {"N#1": "0.000 0.000 0.000", "Si#2": "-1.420 -0.812 -0.814", "Si#3": "0.814 -0.811 1.421", "Si#4": "0.812 1.427 -0.812", "As#5": "-1.780 1.792 1.781"}, "largest_force_left_eV/Å": 0.007}, "electrons_in_r²SCAN": {"net_spin_μB": 0, "least_gap_within_one_spin_at_the_k_point_eV": 1.06, "energies_of_other_net_spins_above_it_unrelaxed_with_64_sites_and_one_k_point_eV": {"2 μB": 1.18}}, "top_of_the_host's_phonon_bands_in_r²SCAN": "519 cm⁻¹, from the force constants of a perfect cell of 216 sites.", "local_modes": [{"r²SCAN_wavenumber_cm⁻¹": 684, "degeneracy": 2, "split_in_this_cell_into_cm⁻¹": [688, 680], "lies": "32% above the host's phonon bands", "shares_of_its_kinetic_energy": {"N#1": 0.79, "Si#2": 0.07, "Si#3": 0.07, "Si#4": 0.07}, "isotopes_in_r²SCAN": [{"change": "¹⁵N in place of ¹⁴N at N#1", "wavenumber_cm⁻¹": 666, "shift_cm⁻¹": -18.1}], "by_method_with_64_sites_and_one_k_point_cm⁻¹": {"r²SCAN": 685, "HSE06": 706, "PBEsol": 686, "RPBE": 668}, "methods'_range_as_%_of_their_mean": 5.5}], "light_atoms_in_r²SCAN": [{"atom": "N#1", "neighbours_Å": {"Si#2": 1.827, "Si#3": 1.828, "Si#4": 1.832}, "principal_axes": [{"axis": "0.71 0.01 0.70", "force_constant_eV/Å²": 20.0, "own_wavenumber_cm⁻¹": 623, "quartiles_cm⁻¹": [690, 690, 690]}, {"axis": "-0.39 -0.82 0.41", "force_constant_eV/Å²": 19.5, "own_wavenumber_cm⁻¹": 615, "quartiles_cm⁻¹": [680, 680, 680]}, {"axis": "-0.58 0.57 0.58", "force_constant_eV/Å²": 5.95, "own_wavenumber_cm⁻¹": 340, "quartiles_cm⁻¹": [300, 340, 370]}]}], "bonds_by_method_with_64_sites_and_one_k_point_Å": {"mean from N#1 to Si#2, Si#3 and Si#4": {"r²SCAN": 1.837, "HSE06": 1.832, "PBEsol": 1.837, "RPBE": 1.848}}, "host_crystal": {"primitive_cell_Å": ["0.0000 2.7221 -2.7221", "-2.7221 -2.7221 0.0000", "0.0000 2.7221 2.7221"], "supercell_matrices": {"216 sites": [[-3, -6, -3], [-3, 0, 3], [-3, 0, -3]], "64 sites": [[-2, -4, -2], [-2, 0, 2], [-2, 0, -2]]}}, "run_times": ["r²SCAN relaxation, force constants and local modes, in VASP, in the main cell (216 atoms): 2,259 s on 32 vCPUs (AMD EPYC).", "r²SCAN relaxation and displacements, in VASP, in the small cell (64 atoms): 334 s on 16 vCPUs (AMD EPYC).", "HSE06 relaxation and displacements, in VASP, in the small cell (64 atoms): 391 s on 16 vCPUs (AMD EPYC).", "PBEsol relaxation and displacements, in VASP, in the small cell (64 atoms): 108 s on 16 vCPUs (AMD EPYC).", "RPBE relaxation and displacements, in VASP, in the small cell (64 atoms): 103 s on 16 vCPUs (AMD EPYC).", "r²SCAN single point at another spin, in VASP, in the small cell (64 atoms): 77 s on 16 vCPUs (AMD EPYC)."]}